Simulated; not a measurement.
{"formula": "Ba3Rh2MoO9", "space_group": "P6_3/mmc", "property": "infrared spectrum", "method": {"name": "r²SCAN, from the harmonic vibrations at Γ and the Born charges", "program": "dft", "known_error": "In our tests of r²SCAN on 200 measured infrared and Raman lines of 41 crystals, half of the frequencies were within 1.6% and nine in ten within 7%, soft ones worst, but no intensity was compared with a measurement."}, "notes": ["By symmetry, the optical modes are 5A1g + 6E1g + 8E2g, seen in Raman spectra alone; 6A2u + 8E1u, seen in infrared spectra alone; and A1u + 2A2g + 6B1g + 2B1u + B2g + 6B2u + 7E2u, seen in neither.", "Only a few kinds of bond are examined in naming a mode's motion, so it may also stretch others.", "The lines are at their harmonic, transverse frequencies. Stability away from Γ wasn't calculated. Intensities are areas, averaged over directions and for a mole of the formula as it's written. A relative one has the largest as 100, and is null where symmetry forbids the line. Brackets give the direction of the field that is absorbed. Only the main shares of the kinetic energy are given.", "The remaining notes are on the crystal's structure and ground state.", "In our tests on compounds of Rh, Ir, Pd, Pt or Au with oxygen or a halogen, the gap in r²SCAN was typically 30 to 50% narrower than HSE06's, which may itself be too wide."], "caution": "Some of these results are doubtful; see the notes after them.", "structure": {"cell": {"a": 5.721, "c": 14.302}, "sites": [["Ba", "2b", 0, 0, 0.25], ["Ba", "4f", "1/3", "2/3", 0.0971], ["Rh", "4f", "1/3", "2/3", 0.6561], ["Mo", "2a", 0, 0, 0], ["O", "6h", 0.515, 0.03, 0.25], ["O", "12k", 0.1592, 0.3184, 0.5768]], "relaxed_in": "r²SCAN", "starting_structure": "a guess, made by putting other elements into another crystal's structure, and relaxing or resizing it with learned potentials"}, "values": {"infrared_active_lines": 14, "strongest_line_cm-1": 498, "its_intensity_km_per_mol": 3624, "total_intensity_km_per_mol": 16617, "highest_polar_longitudinal_frequency_cm-1": 723, "lines": [{"frequency_cm-1": 60, "symmetry": "E2u", "relative_intensity": null, "raman_active": false, "kinetic_energy": "Ba 51%, Mo 18%, O 17%"}, {"frequency_cm-1": 67, "symmetry": "E2g", "relative_intensity": null, "raman_active": true, "kinetic_energy": "Ba 75%"}, {"frequency_cm-1": 79, "symmetry": "E1g", "relative_intensity": null, "raman_active": true, "kinetic_energy": "O 45%, Ba 40%"}, {"frequency_cm-1": 81, "symmetry": "A2u (∥ c)", "relative_intensity": 2, "raman_active": false, "kinetic_energy": "Ba 78%"}, {"frequency_cm-1": 85, "symmetry": "B2u", "relative_intensity": null, "raman_active": false, "kinetic_energy": "Ba 99%"}, {"frequency_cm-1": 88, "symmetry": "B1g", "relative_intensity": null, "raman_active": false, "kinetic_energy": "Ba 100%"}, {"frequency_cm-1": 97, "symmetry": "A1g", "relative_intensity": null, "raman_active": true, "kinetic_energy": "Ba 100%"}, {"frequency_cm-1": 105, "symmetry": "E1u (⊥ c)", "relative_intensity": 0, "raman_active": false, "kinetic_energy": "Ba 94%"}, {"frequency_cm-1": 106, "symmetry": "A2u (∥ c)", "relative_intensity": 10, "raman_active": false, "kinetic_energy": "Ba 70%, Rh 19%"}, {"frequency_cm-1": 112, "symmetry": "E2g", "relative_intensity": null, "raman_active": true, "kinetic_energy": "Ba 89%"}, {"frequency_cm-1": 114, "symmetry": "B1g", "relative_intensity": null, "raman_active": false, "kinetic_energy": "Ba 97%"}, {"frequency_cm-1": 122, "symmetry": "E1g", "relative_intensity": null, "raman_active": true, "kinetic_energy": "Ba 60%, O 32%"}, {"frequency_cm-1": 127, "symmetry": "E1u (⊥ c)", "relative_intensity": 27, "raman_active": false, "kinetic_energy": "Ba 54%, Rh 22%, O 16%"}, {"frequency_cm-1": 128, "symmetry": "E2u", "relative_intensity": null, "raman_active": false, "kinetic_energy": "Ba 48%, O 22%, Rh 19%"}, {"frequency_cm-1": 131, "symmetry": "A2g", "relative_intensity": null, "raman_active": false, "kinetic_energy": "O 100%"}, {"frequency_cm-1": 137, "symmetry": "E2g", "relative_intensity": null, "raman_active": true, "kinetic_energy": "O 71%, Ba 24%"}, {"frequency_cm-1": 163, "symmetry": "B1g", "relative_intensity": null, "raman_active": false, "kinetic_energy": "Rh 82%, O 15%"}, {"frequency_cm-1": 166, "symmetry": "E2g", "relative_intensity": null, "raman_active": true, "kinetic_energy": "Rh 54%, O 34%"}, {"frequency_cm-1": 168, "symmetry": "B2u", "relative_intensity": null, "raman_active": false, "kinetic_energy": "Mo 54%, O 36%"}, {"frequency_cm-1": 177, "symmetry": "B2g", "relative_intensity": null, "raman_active": false, "kinetic_energy": "O 100%"}, {"frequency_cm-1": 211, "symmetry": "E1u (⊥ c)", "relative_intensity": 7, "raman_active": false, "kinetic_energy": "O 41%, Mo 32%, Rh 24%"}, {"frequency_cm-1": 220, "symmetry": "B1u", "relative_intensity": null, "raman_active": false, "kinetic_energy": "O 100%"}, {"frequency_cm-1": 237, "symmetry": "A2u (∥ c)", "relative_intensity": 0, "raman_active": false, "kinetic_energy": "Mo 41%, O 28%, Rh 28%"}, {"frequency_cm-1": 248, "symmetry": "E1g", "relative_intensity": null, "raman_active": true, "kinetic_energy": "Rh 65%, O 35%"}, {"frequency_cm-1": 258, "symmetry": "E2u", "relative_intensity": null, "raman_active": false, "kinetic_energy": "Rh 52%, Mo 34%"}, {"frequency_cm-1": 286, "symmetry": "E1u (⊥ c)", "relative_intensity": 0, "raman_active": false, "kinetic_energy": "O 97%"}, {"frequency_cm-1": 288, "symmetry": "E2u", "relative_intensity": null, "raman_active": false, "kinetic_energy": "O 98%"}, {"frequency_cm-1": 289, "symmetry": "A2g", "relative_intensity": null, "raman_active": false, "kinetic_energy": "O 100%"}, {"frequency_cm-1": 294, "symmetry": "A1u", "relative_intensity": null, "raman_active": false, "kinetic_energy": "O 100%"}, {"frequency_cm-1": 326, "symmetry": "B1u", "relative_intensity": null, "raman_active": false, "kinetic_energy": "O 100%"}, {"frequency_cm-1": 328, "symmetry": "A1g", "relative_intensity": null, "raman_active": true, "kinetic_energy": "Rh 84%, O 15%"}, {"frequency_cm-1": 346, "symmetry": "B2u", "relative_intensity": null, "raman_active": false, "kinetic_energy": "Rh 83%"}, {"frequency_cm-1": 357, "symmetry": "E1u (⊥ c)", "relative_intensity": 16, "raman_active": false, "kinetic_energy": "O 68%, Mo 25%"}, {"frequency_cm-1": 372, "symmetry": "E2g", "relative_intensity": null, "raman_active": true, "kinetic_energy": "O 88%"}, {"frequency_cm-1": 373, "symmetry": "E2u", "relative_intensity": null, "raman_active": false, "kinetic_energy": "O 64%, Mo 30%"}, {"frequency_cm-1": 381, "symmetry": "A2u (∥ c)", "relative_intensity": 43, "raman_active": false, "kinetic_energy": "O 65%, Mo 31%"}, {"frequency_cm-1": 394, "symmetry": "E1u (⊥ c)", "relative_intensity": 53, "raman_active": false, "kinetic_energy": "O 79%"}, {"frequency_cm-1": 402, "symmetry": "B1g", "relative_intensity": null, "raman_active": false, "kinetic_energy": "O 100%"}, {"frequency_cm-1": 410, "symmetry": "E1g", "relative_intensity": null, "raman_active": true, "kinetic_energy": "O 100%"}, {"frequency_cm-1": 413, "symmetry": "E2g", "relative_intensity": null, "raman_active": true, "kinetic_energy": "O 98%"}, {"frequency_cm-1": 418, "symmetry": "B2u", "relative_intensity": null, "raman_active": false, "kinetic_energy": "O 78%, Mo 22%"}, {"frequency_cm-1": 420, "symmetry": "A1g", "relative_intensity": null, "raman_active": true, "kinetic_energy": "O 91%"}, {"frequency_cm-1": 452, "symmetry": "E2u", "relative_intensity": null, "raman_active": false, "kinetic_energy": "O 90%", "motion": "stretches Rh–O"}, {"frequency_cm-1": 456, "symmetry": "E1g", "relative_intensity": null, "raman_active": true, "kinetic_energy": "O 89%", "motion": "stretches Rh–O"}, {"frequency_cm-1": 482, "symmetry": "A2u (∥ c)", "relative_intensity": 53, "raman_active": false, "kinetic_energy": "O 82%, Rh 18%", "motion": "stretches Rh–O"}, {"frequency_cm-1": 498, "symmetry": "E1u (⊥ c)", "relative_intensity": 100, "raman_active": false, "kinetic_energy": "O 86%", "motion": "stretches Rh–O"}, {"frequency_cm-1": 516, "symmetry": "E2g", "relative_intensity": null, "raman_active": true, "kinetic_energy": "O 87%", "motion": "stretches Rh–O"}, {"frequency_cm-1": 537, "symmetry": "B1g", "relative_intensity": null, "raman_active": false, "kinetic_energy": "O 84%, Rh 16%", "motion": "stretches Rh–O"}, {"frequency_cm-1": 596, "symmetry": "B2u", "relative_intensity": null, "raman_active": false, "kinetic_energy": "O 93%", "motion": "stretches Rh–O"}, {"frequency_cm-1": 599, "symmetry": "A1g", "relative_intensity": null, "raman_active": true, "kinetic_energy": "O 95%", "motion": "stretches Rh–O"}, {"frequency_cm-1": 616, "symmetry": "E2u", "relative_intensity": null, "raman_active": false, "kinetic_energy": "O 95%", "motion": "stretches Mo–O and Rh–O"}, {"frequency_cm-1": 635, "symmetry": "E1u (⊥ c)", "relative_intensity": 88, "raman_active": false, "kinetic_energy": "O 95%", "motion": "stretches Mo–O and Rh–O"}, {"frequency_cm-1": 649, "symmetry": "A2u (∥ c)", "relative_intensity": 59, "raman_active": false, "kinetic_energy": "O 92%", "motion": "stretches Mo–O and Rh–O"}, {"frequency_cm-1": 659, "symmetry": "E1g", "relative_intensity": null, "raman_active": true, "kinetic_energy": "O 99%", "motion": "stretches Rh–O and Mo–O"}, {"frequency_cm-1": 668, "symmetry": "E2g", "relative_intensity": null, "raman_active": true, "kinetic_energy": "O 99%", "motion": "stretches Rh–O and Mo–O"}, {"frequency_cm-1": 728, "symmetry": "B2u", "relative_intensity": null, "raman_active": false, "kinetic_energy": "O 87%", "motion": "stretches Mo–O and Rh–O"}, {"frequency_cm-1": 774, "symmetry": "B1g", "relative_intensity": null, "raman_active": false, "kinetic_energy": "O 99%", "motion": "stretches Rh–O and Mo–O"}, {"frequency_cm-1": 777, "symmetry": "A1g", "relative_intensity": null, "raman_active": true, "kinetic_energy": "O 99%", "motion": "stretches Rh–O and Mo–O"}]}, "ground_state": {"method": "r²SCAN", "program": "dft", "energy_above_hull_meV_per_atom": 0, "magnetic_order": "none"}, "notes_on_the_results": {"notes": ["The second strongest line, at 635 cm⁻¹, is 88% as strong as the strongest, so a small error could make them change places.", "The Born charges, as means over directions and each element's atoms, are 3.03 for Ba, 1.64 for Rh, 9.60 for Mo and −2.44 for O. A line's dipole needn't follow from the mean Born charges, since their principal values run from 1.16 to 2.60 for Rh and from −4.86 to −1.16 for O."]}, "run_times": {"this_property": ["r²SCAN DFPT Γ-point phonons, permittivity and Born charges with their ground state (30 atoms, 108 k-points, further k-points of its own for the field's response): 97 s on 16 vCPUs (AMD EPYC)."]}}